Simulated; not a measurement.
{"material": "Fm-3m Cu(110) on P-4m2 InGaAs₂(100) [zincblende (110)]", "family": "metals on semiconductors and insulators", "design": {"substrate": "InGaAs2", "film": "Cu", "fit": 1}, "method": "One abrupt interface between two stoichiometric slabs in vacuum, at 0 K, with the film strained to the substrate. Indices are on the axes of each space group's standard setting. Each crystal was relaxed beforehand in r²SCAN+rVV10 in VASP. The learned potential PET-MAD ranked its faces and endings, and with D3 chose the arrangement, and but for magnetic metals and some other magnets set the film's thinning and inner displacements and each slab's far face, which DFT holds as they are. r²SCAN+rVV10 in our DFT code (PAW, 480 eV, dipole correction) relaxed up to 6 Å on each side of the interface, and the same atoms of each slab alone, for up to three pairs of endings. The values are those of the pair with the highest work of separation less the cost of its two cuts, which is the potential's less what the bare slabs gain in DFT. Band edges are those of the unstrained bulk crystals in HSE06, plus any spin–orbit shift from r²SCAN in VASP, lined up by the atoms' potentials in each slab's middle, and followed to the interface along any field there.", "check_against_measurements": {"summary": "The barriers were compared with published measurements on 249 pairs, whatever face was measured and with a pair's two barriers related by its measured gap, and were 0.45 eV off for electrons and 0.53 for holes (root mean square), with the largest misses on wide gaps. Their differences between two substrates under one metal beat predicting none, though for electrons only narrowly without the gaps of over 5 eV, but those between two metals on one substrate didn't: they were 0.44 eV off against 0.38, though 70% of those measured at 0.2 eV or more had the right sign. The works were compared with those of 62 pairs, mostly from liquid drops on ceramics or glass and then raised by 28% (the median by which the solid metals' calculated surface energies exceed their liquids' measured surface tensions), and were 0.76 J/m² too high on average, most of all on nitrides, SiC and diamond, and their differences were worse than predicting none (1.04 against 0.54 J/m²). The dipole is unchecked. Where two metals' barriers were calculated to differ by 0.65 eV or more, the measured difference was typically a third of that, so a ranking of metals is the calculation's, and may not hold in real contacts. The 25 electron barriers that were calculated at 0.6 eV or less, with 1.5 eV or more for holes, were 0.5 eV too low on average. About a fifth of the library was added after this comparison: most of its magnets, ordered alloys and semimetals, every crystal of over 24 atoms, and those with Pr, Nd or a noble gas. Eleven electron barriers with those metals, seven of them Cr's, were then 0.77 eV off, or 0.43 without Cr on BN, which was 2.2 eV too low. Three more were stopped unfinished.", "properties": {"electron barrier": {"bar": "missed, with an error in a change of substrate of 0.63 eV, against a bar of 0.40 and 1.31 for predicting no change", "least_change_taken_as_resolved": "0.65 eV"}, "hole barrier": {"bar": "missed, with an error in a change of substrate of 0.80 eV, against a bar of 0.40 and 1.71 for predicting no change", "least_change_taken_as_resolved": "0.8 eV"}}, "failed": {"a barrier's change between two metals on one substrate": "an error of 0.44 eV, against a bar of 0.40 and 0.38 for predicting no change", "work of separation": "an error in a change of 1.04 J/m², against a bar of 0.45 and 0.54 for predicting no change"}}, "known_limit": "Against measurements of liquid metals on crystals with a gap, this method's works of separation did worse than predicting no change. They are those of ideal, clean faces, and can be many times the measured ones, above all on diamond, SiC and nitrides.", "warnings": ["Under this face, InGaAs₂'s ordered cell has planes with unlike shares of In and Ga, where a random alloy's are alike. So its bare levels and the values belong to this ordering and ending, and needn't be the alloy's.", "InGaAs₂ is a small ordered cell, which stands for a crystal whose mixed atoms are usually disordered. Its gap and band edges may differ from a random one's by a few tenths of an eV.", "Nothing tests how far the two crystals would react in time, or whether this interface could be grown. Other faces, endings or oxygen contents can give very different values."], "caution": "Some of these results are doubtful; see the notes after them.", "substrate": {"formula": "InGaAs2", "space_group": "P-4m2", "lattice_lengths_A": [4.129, 4.129, 5.929], "face": "(100)", "cells_in_the_ending": 1, "outer_planes_before_relaxing": "InAs, GaAs at 2.1 Å", "on_the_relaxed_bare_face": "each element's outermost atom lies at a depth of 0.0 Å for As, 0.6 Å for In and 2.2 Å for Ga", "hse06_gap_eV": 0.56, "r2scan_rvv10_gap_without_spin_orbit_coupling_eV": 0.33, "spin_orbit_coupling_included": true, "bare_ionisation_energy_eV": 4.94, "bare_electron_affinity_eV": 4.38}, "film": {"formula": "Cu", "space_group": "Fm-3m", "lattice_lengths_A": [3.569, 3.569, 3.569], "face": "(110)", "cells_in_the_ending": 1, "outer_planes_before_relaxing": "Cu, Cu at 1.3 Å, Cu at 2.5 Å", "note": "The lattice lengths are the unstrained crystal's, and the bare levels the strained film's.", "bare_work_function_eV": 4.53}, "fit": "8 cells of Cu(110) on 3 of InGaAs₂(100), with [001] along [011], in 73.4 Å² and 152 atoms; the film is strained by +1.7% and +0.2% in the plane and −0.5% along its normal", "values": {"electron_barrier_eV": 0.11, "hole_barrier_eV": 0.45, "work_of_separation_J_per_m2": 1.73, "shortest_distance_across_A": 2.31, "interface_dipole_eV": 0.03}, "standard_errors": {"electron_barrier_eV": 0.2, "hole_barrier_eV": 0.2, "interface_dipole_eV": 0.23, "shortest_distance_across_A": 0.01}, "definitions": {"electron_barrier_eV": "The substrate's conduction edge less the Fermi level.", "hole_barrier_eV": "The Fermi level less the substrate's valence edge.", "work_of_separation_J_per_m2": "The energy to part the interface into two relaxed slabs, with the film still strained.", "shortest_distance_across_A": "The shortest distance between an atom of the substrate and one of the film.", "interface_dipole_eV": "How far joining raises the film's levels against the substrate's, from where a common vacuum level puts them.", "standard_errors": "Rough allowances for tied endings, a field in a slab, charge in r²SCAN's bands or a semimetal's gap on the k-mesh. They aren't statistical, and leave out the method's own error."}, "search": ["the learned potential PET-MAD, with D3's dispersion, relaxed 32 placings of 2 pairs of endings, and has a work of separation of 1.82 J/m² for this one", "InGaAs₂ ends, before relaxing and in one cell of its face, in InAs, GaAs at 2.1 Å", "InGaAs₂'s indices are on its ordered cell's axes, and its (100) is the (110) face of its parent zincblende"], "other_endings": ["in the same DFT with InGaAs₂ ending in GaAs, InAs at 2.1 Å, which ranks 0.01 J/m² behind: electron barrier 0.11 eV, hole barrier 0.44 eV, dipole −0.21 eV and work of separation 1.73 J/m², with a bare ionisation energy of 5.18 eV for InGaAs₂ and Cu–As nearest across (its joined cell's furthest atom, of Ga, moved 1.39 Å; less sure, for charge in r²SCAN's own bands and a rearranged joined cell)", "another pair of endings ties with the first, in this ranking or in the potential's alone, so its values could have come first"], "bonding": "shortest distance across 2.31 Å (Cu–As, the film's atom first); contacts within 1.17 times their covalent radii and 0.7 Å of both atoms' shortest: Cu–As 12.3 per nm² at 2.31–2.65 Å, Cu–In 19.1 per nm² at 2.50–3.13 Å", "structure": {"cell_A": [[4.129, 5.929, 0.0], [-8.257, 5.929, 0.0], [0.0, 0.0, 50.4]], "symbols": "Ga As In As Ga As In As Ga As In As Ga As In As Ga As In As Ga As In As Ga As In As Ga As In As Ga As In As Ga As In As Ga As In As Ga As In As Ga As In As Ga As In As Ga As In As Ga As In As Ga As In As Ga As In As Cu Cu Cu Cu Cu Cu Cu Cu Cu Cu Cu Cu Cu Cu Cu Cu Cu Cu Cu Cu Cu Cu Cu Cu Cu Cu Cu Cu Cu Cu Cu Cu Cu Cu Cu Cu Cu Cu Cu Cu Cu Cu Cu Cu Cu Cu Cu Cu Cu Cu Cu Cu Cu Cu Cu Cu Cu Cu Cu Cu Cu Cu Cu Cu Cu Cu Cu Cu Cu Cu Cu Cu Cu Cu Cu Cu Cu Cu Cu Cu", "substrate_atoms": 72, "positions_from_the_learned_potential_A": [[-2.07, 8.5, 8.07], [-4.13, 7.4, 7.3], [-4.13, 5.96, 9.53], [-2.07, 10.27, 9.73], [-2.06, 8.87, 11.77], [-4.13, 7.49, 11.7], [-4.13, 5.93, 13.81], [-2.06, 10.26, 13.81], [-2.06, 8.89, 15.87], [-4.13, 7.53, 15.87], [-4.13, 5.93, 17.93], [-2.06, 10.26, 17.93], [-2.06, 8.89, 20.0], [-4.13, 7.53, 20.0], [-4.13, 5.93, 22.06], [-2.06, 10.26, 22.06], [-2.06, 8.89, 24.13], [-4.13, 7.53, 24.13], [-4.07, 5.94, 26.2], [-2.02, 10.31, 26.16], [-2.0, 9.01, 28.23], [-4.07, 7.66, 28.18], [-3.57, 7.05, 30.63], [-2.04, 10.3, 30.43], [-6.2, 8.5, 8.07], [-0.0, 1.47, 7.3], [0.0, 0.03, 9.53], [2.06, 4.35, 9.73], [-6.19, 8.87, 11.77], [0.0, 1.56, 11.7], [0.0, 0.0, 13.81], [2.06, 4.33, 13.81], [2.06, 2.96, 15.87], [0.0, 1.6, 15.87], [0.0, 0.0, 17.93], [2.06, 4.33, 17.93], [2.06, 2.96, 20.0], [0.0, 1.6, 20.0], [0.0, 0.0, 22.06], [2.06, 4.33, 22.06], [2.06, 2.96, 24.13], [0.0, 1.6, 24.13], [-4.14, 11.83, 26.18], [2.02, 4.34, 26.2], [-6.22, 8.84, 28.2], [-0.07, 1.57, 28.24], [0.03, 0.29, 30.5], [1.93, 3.49, 30.66], [-2.07, 2.57, 8.07], [-0.0, 7.4, 7.3], [0.0, 5.96, 9.53], [-2.07, 4.35, 9.73], [-2.06, 2.94, 11.77], [0.0, 7.49, 11.7], [-0.0, 5.93, 13.81], [-2.06, 4.33, 13.81], [-2.06, 2.96, 15.87], [0.0, 7.53, 15.87], [-0.0, 5.93, 17.93], [-2.06, 4.33, 17.93], [-2.06, 2.96, 20.0], [0.0, 7.53, 20.0], [-0.0, 5.93, 22.06], [-2.06, 4.33, 22.06], [-2.06, 2.96, 24.13], [0.0, 7.53, 24.13], [-0.03, 5.96, 26.21], [-2.05, 4.31, 26.16], [-2.17, 2.93, 28.19], [-0.03, 7.46, 28.36], [0.04, 5.55, 30.25], [-2.36, 4.52, 30.04], [-3.97, 3.16, 43.1], [0.16, 6.86, 41.98], [-3.97, 3.16, 40.69], [0.15, 6.87, 39.46], [-3.97, 3.16, 38.24], [0.15, 6.86, 37.02], [-3.98, 3.17, 35.83], [0.16, 6.84, 34.62], [-3.96, 3.15, 33.45], [0.16, 7.04, 32.26], [-1.91, 6.12, 43.1], [-1.91, 3.9, 41.98], [-1.91, 6.12, 40.69], [-1.91, 3.9, 39.46], [-1.91, 6.13, 38.24], [-1.9, 3.91, 37.01], [-1.93, 6.12, 35.73], [-1.89, 3.92, 34.55], [-1.95, 6.13, 33.15], [-1.92, 3.75, 32.16], [-6.04, 4.64, 43.1], [-1.91, 8.34, 41.98], [-6.04, 4.64, 40.69], [-1.91, 8.35, 39.46], [-6.04, 4.64, 38.24], [-1.92, 8.34, 36.99], [-6.04, 4.64, 35.74], [-1.92, 8.32, 34.52], [-6.08, 4.66, 33.3], [-1.85, 8.47, 32.04], [-3.97, 7.6, 43.1], [-3.97, 5.38, 41.98], [-3.97, 7.61, 40.69], [-3.97, 5.38, 39.46], [-3.97, 7.61, 38.24], [-3.98, 5.39, 36.97], [-3.98, 7.61, 35.73], [-3.98, 5.39, 34.44], [-3.95, 7.59, 33.22], [-4.17, 4.83, 31.76], [-8.1, 6.12, 43.1], [-3.97, 9.83, 41.98], [-8.1, 6.12, 40.69], [-3.97, 9.83, 39.46], [-8.1, 6.13, 38.24], [-3.97, 9.83, 36.97], [-8.09, 6.12, 35.73], [-3.97, 9.82, 34.46], [-8.11, 6.13, 33.23], [-4.07, 9.77, 31.83], [-6.04, 9.08, 43.1], [-6.04, 6.86, 41.98], [-6.04, 9.09, 40.69], [-6.04, 6.87, 39.46], [-6.04, 9.09, 38.24], [-6.04, 6.86, 36.98], [-6.03, 9.09, 35.75], [-6.04, 6.88, 34.49], [-6.01, 9.1, 33.26], [-5.96, 6.82, 31.99], [-1.91, 1.67, 43.1], [2.22, 5.38, 41.98], [-1.91, 1.68, 40.69], [2.22, 5.38, 39.46], [-1.91, 1.68, 38.24], [2.23, 5.38, 36.99], [-1.9, 1.68, 35.79], [2.23, 5.37, 34.52], [-1.85, 1.66, 33.34], [2.13, 5.5, 32.02], [0.15, 4.64, 43.1], [0.16, 2.42, 41.98], [0.16, 4.64, 40.69], [0.15, 2.42, 39.46], [0.15, 4.64, 38.24], [0.16, 2.41, 37.0], [0.17, 4.64, 35.78], [0.17, 2.45, 34.53], [0.13, 4.68, 33.29], [0.21, 2.43, 32.06]], "relaxed_positions_A": [[-2.07, 8.5, 8.07], [-4.13, 7.4, 7.3], [-4.13, 5.96, 9.53], [-2.07, 10.27, 9.73], [-2.06, 8.87, 11.77], [-4.13, 7.49, 11.7], [-4.13, 5.93, 13.81], [-2.06, 10.26, 13.81], [-2.06, 8.89, 15.87], [-4.13, 7.53, 15.87], [-4.13, 5.93, 17.93], [-2.06, 10.26, 17.93], [-2.06, 8.89, 20.0], [-4.13, 7.53, 20.0], [-4.13, 5.93, 22.06], [-2.06, 10.26, 22.06], [-2.06, 8.89, 24.13], [-4.13, 7.53, 24.13], [-4.07, 5.94, 26.2], [-2.02, 10.31, 26.14], [-2.03, 8.97, 28.18], [-4.09, 7.61, 28.21], [-3.5, 6.99, 30.68], [-2.12, 10.27, 30.35], [-6.2, 8.5, 8.07], [-0.0, 1.47, 7.3], [0.0, 0.03, 9.53], [2.06, 4.35, 9.73], [-6.19, 8.87, 11.77], [0.0, 1.56, 11.7], [0.0, 0.0, 13.81], [2.06, 4.33, 13.81], [2.06, 2.96, 15.87], [0.0, 1.6, 15.87], [0.0, 0.0, 17.93], [2.06, 4.33, 17.93], [2.06, 2.96, 20.0], [0.0, 1.6, 20.0], [0.0, 0.0, 22.06], [2.06, 4.33, 22.06], [2.06, 2.96, 24.13], [0.0, 1.6, 24.13], [-4.15, 11.82, 26.17], [2.03, 4.32, 26.2], [-6.22, 8.82, 28.22], [-0.08, 1.58, 28.22], [0.04, 0.33, 30.51], [1.94, 3.51, 30.68], [-2.07, 2.57, 8.07], [-0.0, 7.4, 7.3], [0.0, 5.96, 9.53], [-2.07, 4.35, 9.73], [-2.06, 2.94, 11.77], [0.0, 7.49, 11.7], [0.0, 5.93, 13.81], [-2.06, 4.33, 13.81], [-2.06, 2.96, 15.87], [0.0, 7.53, 15.87], [0.0, 5.93, 17.93], [-2.06, 4.33, 17.93], [-2.06, 2.96, 20.0], [0.0, 7.53, 20.0], [0.0, 5.93, 22.06], [-2.06, 4.33, 22.06], [-2.06, 2.96, 24.13], [0.0, 7.53, 24.13], [-0.02, 5.94, 26.2], [-2.06, 4.3, 26.15], [-2.18, 2.91, 28.17], [-0.05, 7.44, 28.33], [0.02, 5.58, 30.3], [-2.35, 4.49, 30.02], [-3.96, 3.17, 43.18], [0.17, 6.88, 42.07], [-3.96, 3.18, 40.77], [0.17, 6.88, 39.55], [-3.96, 3.18, 38.32], [0.15, 6.87, 37.08], [-3.97, 3.18, 35.87], [0.17, 6.87, 34.63], [-3.97, 3.2, 33.49], [0.18, 7.1, 32.27], [-1.9, 6.14, 43.18], [-1.9, 3.91, 42.07], [-1.9, 6.14, 40.77], [-1.9, 3.92, 39.55], [-1.9, 6.14, 38.32], [-1.89, 3.92, 37.07], [-1.92, 6.13, 35.76], [-1.89, 3.95, 34.58], [-1.93, 6.17, 33.19], [-1.95, 3.77, 32.18], [-6.03, 4.65, 43.18], [-1.9, 8.36, 42.07], [-6.03, 4.66, 40.77], [-1.9, 8.37, 39.55], [-6.03, 4.66, 38.32], [-1.91, 8.35, 37.06], [-6.03, 4.66, 35.79], [-1.91, 8.35, 34.56], [-6.07, 4.68, 33.33], [-1.85, 8.51, 32.05], [-3.96, 7.62, 43.18], [-3.96, 5.4, 42.07], [-3.96, 7.62, 40.77], [-3.96, 5.4, 39.55], [-3.96, 7.63, 38.32], [-3.96, 5.41, 37.04], [-3.98, 7.63, 35.77], [-3.97, 5.43, 34.48], [-3.94, 7.63, 33.26], [-4.27, 4.68, 31.63], [-8.09, 6.14, 43.18], [-3.96, 9.84, 42.07], [-8.09, 6.14, 40.77], [-3.96, 9.85, 39.55], [-8.09, 6.14, 38.32], [-3.96, 9.86, 37.05], [-8.09, 6.14, 35.76], [-3.96, 9.85, 34.5], [-8.1, 6.15, 33.25], [-4.09, 9.78, 31.86], [-6.03, 9.1, 43.18], [-6.03, 6.88, 42.07], [-6.03, 9.11, 40.77], [-6.03, 6.88, 39.55], [-6.03, 9.11, 38.32], [-6.03, 6.89, 37.05], [-6.02, 9.11, 35.8], [-6.03, 6.9, 34.52], [-6.02, 9.13, 33.3], [-5.92, 6.84, 32.02], [-1.9, 1.69, 43.18], [2.23, 5.4, 42.07], [-1.9, 1.69, 40.77], [2.23, 5.4, 39.55], [-1.9, 1.7, 38.32], [2.24, 5.41, 37.06], [-1.89, 1.7, 35.82], [2.23, 5.39, 34.56], [-1.84, 1.68, 33.38], [2.13, 5.52, 32.04], [0.16, 4.65, 43.18], [0.17, 2.43, 42.07], [0.17, 4.66, 40.77], [0.17, 2.44, 39.55], [0.16, 4.66, 38.32], [0.17, 2.44, 37.06], [0.17, 4.67, 35.81], [0.18, 2.48, 34.57], [0.13, 4.7, 33.3], [0.22, 2.45, 32.08]], "largest_force_eV_per_A": 0.019}, "notes_on_the_results": {"warnings": ["The Fermi level has reached r²SCAN's own conduction band, whose carriers hold it back, so the barriers are less sure. The edges are read just behind the relaxed atoms.", "The joined cell has rearranged, moving an atom of In in InGaAs₂ by 1.3 Å, and another search could end elsewhere."]}, "run_times": ["structure search with the learned potential PET-MAD and D3 (152 atoms): 213 s on 16 vCPUs (Intel Xeon).", "r²SCAN+rVV10 potentials and edges of a bulk crystal in our DFT code (4 atoms): 6 s on 16 vCPUs (AMD EPYC).", "HSE06 band edges of a bulk crystal in our DFT code (4 atoms): 7 s on 16 vCPUs (AMD EPYC).", "r²SCAN+rVV10 relaxation of a slab in our DFT code, 5 runs (72 to 152 atoms): 50 to 455 s each on 16 vCPUs (AMD EPYC).", "r²SCAN+rVV10 single point of a slab in our DFT code, 2 runs (152 atoms): 498 to 729 s each on 60 vCPUs (AMD EPYC).", "r²SCAN+rVV10 single point of a slab in our DFT code, 3 runs (72 to 80 atoms): 153 to 208 s each on 16 vCPUs (AMD EPYC)."]}